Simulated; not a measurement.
{"property": "wetting of a surface by a metal: the energies of its first pseudomorphic layers", "metal": "Os", "substrate": "Pt(110)", "series": ["Whole layers on Pt(110), by the metal", "Whole layers of Os, by the substrate"], "slab": "The slab was cut from the bulk crystal, and its lowest 3 atoms are held. Its cell has 11 atoms.", "method": "Plane-wave PAW DFT, with a dipole correction, a 17×12 k-mesh shifted off Γ and 0.15 eV of Gaussian smearing, from which the energies are extrapolated to none. r²SCAN+rVV10 (cutoff 570 eV) chose the structures. PBEsol (420 eV), rev-vdW-DF2 (420 eV) and RPBE (420 eV) relaxed those again wherever they give a value, with no wider search. Each of these has its own lattice constant. In the DFT code each final energy had a search for lower electronic states with collinear spins, which doesn't try every magnetic order. There is no spin–orbit, zero-point or thermal term, and no vibrations were calculated. The free atom is in each method's lowest state, which needn't be the real atom's.", "search": "Each layer has one atom in the face's smallest cell. It was relaxed from each deep hollow of the best stack so far. The stacks of two and three were also built whole on the clean slab, with each layer in either of its two deepest places, and relaxed. Each method then relaxed the best again from a shifted start with no symmetry, while the other places may be saddles. The buried layer began as the first, with its atom and the substrate's top one swapped. The face's smallest cell allows nothing with a longer period, such as a slightly denser or looser layer, a dislocation, a ripple, or an alloy or antiferromagnetic order within a layer, any of which could lie lower. The clean face is unreconstructed too, which favours wetting where the real one reconstructs.", "definitions": "A layer's energy is the best stack's with it less the best without it, for each atom, over the unstrained bulk metal. If the first is negative, a whole layer is lower than large islands on this bare surface, so the metal wets it in equilibrium. If it's positive, this pseudomorphic layer alone doesn't wet.", "known_errors": "This method missed our own mark against measurements. In r²SCAN+rVV10 the first layer's sign gave the observed growth in 29 of 35 pairs, and wrongly said 'wets' in 1 and 'does not wet' in 5, while guessing that metals alone are wetted gets 29. Most of the latter misses are cobalt's. Real growth needn't be in equilibrium, and no nitride or carbide was among those pairs. On twelve of their own faces, metals' layers, which should be zero, were within 0.04 eV of it (about 1% of their cohesive energies). The smallest cell can hold a layer that isn't stable. ", "doubts": ["Some of these results are doubtful; see the notes after them."], "layers'_energies_over_the_bulk_metal_eV": {"layer 1": {"r²SCAN+rVV10": 1.24, "PBEsol": 1.22, "rev-vdW-DF2": 1.19, "RPBE": 1.21}, "layer 2": {"r²SCAN+rVV10": 0.09, "PBEsol": 0.08, "rev-vdW-DF2": 0.1, "RPBE": 0.14}, "layer 3": {"r²SCAN+rVV10": 0.24, "PBEsol": 0.21, "rev-vdW-DF2": 0.22, "RPBE": 0.23}}, "agreement_on_the_sign": {"layer 1": "all 4 methods agree", "layer 2": "all 4 methods agree", "layer 3": "all 4 methods agree"}, "first_layer's_change_of_the_surface_energy_J_per_m2": {"r²SCAN+rVV10": 1.83, "PBEsol": 1.8, "rev-vdW-DF2": 1.72, "RPBE": 1.73}, "first_layer's_binding_against_free_atoms_eV": {"r²SCAN+rVV10": 7.32, "PBEsol": 8.24, "rev-vdW-DF2": 7.52, "RPBE": 6.38}, "first_layer_buried_under_the_substrate's_top_layer_over_lying_on_it_eV": {"r²SCAN+rVV10": -0.66, "PBEsol": -0.72, "rev-vdW-DF2": -0.66, "RPBE": -0.64}, "free_atom's_unpaired_electrons": {"r²SCAN+rVV10": 4.0, "PBEsol": 4.0, "rev-vdW-DF2": 4.0, "RPBE": 4.0}, "bulk_metal_cohesive_energy_eV": {"r²SCAN+rVV10": 8.56, "PBEsol": 9.46, "rev-vdW-DF2": 8.71, "RPBE": 7.59}, "in_r²SCAN+rVV10": {"surface_cell_ang": [[2.776, 0.0], [0.0, 3.926]], "bulk_metal": "hcp, with a = 2.731 Å and c = 4.309 Å", "principal_strains_of_the_layers_percent": {"against fcc (110) at the same volume per atom": [2.8, 2.8]}, "clean_slab": {"work_function_eV": 5.38}, "with 1 layer": {"neighbours_beneath_from_the_first_layer_up": ["1 Pt at 2.57 Å and 4 Pt at 2.60 Å, and straight above Pt at a depth of 2.57 Å"], "bader_charges_from_the_first_layer_up_e": [0.29], "Hirshfeld_moments_from_the_first_layer_up_muB": [-0.92], "top_layer's_d_band_centre_within_-10_to_8_eV_of_the_Fermi_level_eV": -1.76, "work_function_eV": 4.75, "atoms_ang": ["Pt 0.000 0.000 2.000", "Pt 1.388 1.963 3.388", "Pt 0.000 0.000 4.776", "Pt 1.388 1.963 6.177", "Pt 0.000 0.000 7.554", "Pt 1.388 1.963 8.957", "Pt 0.000 0.000 10.330", "Pt 1.388 1.963 11.740", "Pt 0.000 0.000 13.117", "Pt 1.388 1.963 14.499", "Pt 0.000 0.000 16.087", "Os 1.388 1.963 17.070"]}, "with 2 layers": {"neighbours_beneath_from_the_first_layer_up": ["4 Pt at 2.84 Å and 1 Pt at 2.87 Å, and straight above Pt at a depth of 2.87 Å", "1 Pt at 2.55 Å, 3 Os at 2.61 Å and 1 Os at 2.62 Å, and straight above Pt at a depth of 2.55 Å"], "top_layer's_other_places_over_this_one_eV": {"2 Os at 2.36 Å": 0.71}, "bader_charges_from_the_first_layer_up_e": [0.16, 0.03], "Hirshfeld_moments_from_the_first_layer_up_muB": [-0.01, 0.02], "top_layer's_d_band_centre_within_-10_to_8_eV_of_the_Fermi_level_eV": -1.66, "work_function_eV": 4.71, "atoms_ang": ["Pt 0.000 0.000 2.000", "Pt 1.388 1.963 3.388", "Pt 0.000 0.000 4.776", "Pt 1.388 1.963 6.181", "Pt 0.000 0.000 7.556", "Pt 1.388 1.963 8.957", "Pt 0.001 0.000 10.343", "Pt 1.389 1.963 11.735", "Pt 0.000 0.000 13.130", "Pt 1.388 1.963 14.512", "Pt 0.000 0.000 15.867", "Os 1.388 1.963 17.384", "Os 2.776 3.926 18.413"]}, "with 3 layers": {"neighbours_beneath_from_the_first_layer_up": ["1 Pt at 2.72 Å and 4 Pt at 2.74 Å, and straight above Pt at a depth of 2.72 Å", "1 Pt at 2.74 Å and 4 Os at 2.79 Å, and straight above Pt at a depth of 2.74 Å", "1 Os at 2.48 Å and 4 Os at 2.62 Å, and straight above Os at a depth of 2.48 Å"], "bader_charges_from_the_first_layer_up_e": [0.27, 0.07, -0.06], "Hirshfeld_moments_from_the_first_layer_up_muB": [0.01, -0.01, 0.02], "top_layer's_d_band_centre_within_-10_to_8_eV_of_the_Fermi_level_eV": -1.77, "work_function_eV": 4.65, "atoms_ang": ["Pt 0.000 0.000 2.000", "Pt 1.388 1.963 3.388", "Pt 0.000 0.000 4.776", "Pt 1.389 1.963 6.180", "Pt 0.002 0.000 7.559", "Pt 1.391 1.963 8.953", "Pt 0.004 0.000 10.348", "Pt 1.393 1.963 11.735", "Pt 0.005 0.000 13.136", "Pt 1.394 1.963 14.546", "Pt 0.006 0.000 15.948", "Os 1.395 1.963 17.267", "Os 2.783 3.926 18.690", "Os 4.171 5.888 19.743"]}, "with the buried layer": {"top_atoms_ang": ["Pt 0.010 0.003 13.111", "Pt 1.400 1.966 14.457", "Os 0.013 0.003 15.842", "Pt 1.401 1.966 17.084"]}}, "notes_on_the_results": {"doubts": ["The program questioned the state or energy of the stack of 2 in r²SCAN+rVV10 (unconfirmed_state), the stack of 2 in RPBE (unconfirmed_state) and the stack of 3 in r²SCAN+rVV10 (unconfirmed_state).", "The clean slab is magnetic in r²SCAN+rVV10, which may be an artefact, and the energies there include whatever of that magnetism the metal quenches.", "Under the stack of 1 an atom of the substrate moved by 0.4 Å in RPBE, so the energy there includes a change of the substrate itself."]}, "run_times": ["r²SCAN+rVV10 relaxation of a bulk metal in the DFT code, 2 runs (1 to 2 atoms): 10 to 18 s each on 8 vCPUs (AMD EPYC).", "r²SCAN+rVV10 relaxation of a clean slab (11 atoms): 303 s on 16 vCPUs (AMD EPYC).", "r²SCAN+rVV10 relaxation of whole layers, with the search for lower states, in the DFT code, 17 runs (12 to 14 atoms): 710 to 5,109 s each on 8 vCPUs (AMD EPYC, Intel Xeon).", "r²SCAN+rVV10 relaxation of whole layers from a shifted start, with no symmetry, in the DFT code, 4 runs (12 to 14 atoms): 376 to 667 s each on 8 vCPUs (AMD EPYC).", "PBEsol relaxation of a bulk metal in the DFT code, 2 runs (1 to 2 atoms): 7 to 9 s each on 8 vCPUs (AMD EPYC).", "PBEsol relaxation of a clean slab (11 atoms): 15 s on 16 vCPUs (AMD EPYC).", "PBEsol relaxation of whole layers, with the search for lower states, in the DFT code, 4 runs (12 to 14 atoms): 184 to 287 s each on 8 vCPUs (AMD EPYC).", "PBEsol relaxation of whole layers from a shifted start, with no symmetry, in the DFT code, 4 runs (12 to 14 atoms): 69 to 125 s each on 8 vCPUs (AMD EPYC).", "rev-vdW-DF2 relaxation of a bulk metal in the DFT code, 2 runs (1 to 2 atoms): 9 to 17 s each on 8 vCPUs (AMD EPYC).", "rev-vdW-DF2 relaxation of a clean slab (11 atoms): 21 s on 16 vCPUs (AMD EPYC).", "rev-vdW-DF2 relaxation of whole layers, with the search for lower states, in the DFT code, 4 runs (12 to 14 atoms): 242 to 342 s each on 8 vCPUs (AMD EPYC).", "rev-vdW-DF2 relaxation of whole layers from a shifted start, with no symmetry, in the DFT code, 4 runs (12 to 14 atoms): 71 to 125 s each on 8 vCPUs (AMD EPYC).", "RPBE relaxation of a bulk metal in the DFT code, 2 runs (1 to 2 atoms): 8 to 9 s each on 8 vCPUs (AMD EPYC).", "RPBE relaxation of a clean slab (11 atoms): 15 s on 16 vCPUs (AMD EPYC).", "RPBE relaxation of whole layers, with the search for lower states, in the DFT code, 4 runs (12 to 14 atoms): 275 to 783 s each on 8 vCPUs (AMD EPYC).", "RPBE relaxation of whole layers from a shifted start, with no symmetry, in the DFT code, 4 runs (12 to 14 atoms): 91 to 134 s each on 8 vCPUs (AMD EPYC).", "r²SCAN+rVV10 single point of a clean slab, with the search for lower states, in the DFT code (11 atoms): 325 s on 16 vCPUs (AMD EPYC).", "r²SCAN+rVV10 states of a free atom in the DFT code (1 atoms): 363 s on 8 vCPUs (AMD EPYC).", "PBEsol single point of a clean slab, with the search for lower states, in the DFT code (11 atoms): 51 s on 16 vCPUs (AMD EPYC).", "PBEsol states of a free atom in the DFT code (1 atoms): 23 s on 8 vCPUs (AMD EPYC).", "rev-vdW-DF2 single point of a clean slab, with the search for lower states, in the DFT code (11 atoms): 60 s on 16 vCPUs (AMD EPYC).", "rev-vdW-DF2 states of a free atom in the DFT code (1 atoms): 43 s on 8 vCPUs (AMD EPYC).", "RPBE single point of a clean slab, with the search for lower states, in the DFT code (11 atoms): 60 s on 16 vCPUs (AMD EPYC).", "RPBE states of a free atom in the DFT code (1 atoms): 55 s on 8 vCPUs (AMD EPYC)."]}